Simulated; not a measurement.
{"formula": "NiGa3", "space_group": "Pnma", "property": "plasma frequency and Fermi velocity", "method": {"name": "r²SCAN", "program": "The DFT code and BoltzTraP2 26.3.1", "known_error": "In our tests on 28 metals, its plasma frequencies missed the measured ones by 13% in the median and were mostly too high, most of all in the magnets Fe and FeSn, at 1.7 and 2.6 times the measured."}, "notes": ["BoltzTraP2 interpolated the bands from 1040 irreducible k-points. The sums over the Fermi surface are at 300 K, without spin–orbit coupling. The plasma frequency is Drude's, unscreened. All electrons are taken to have one mean free path λ, which isn't calculated. Correlations that make electrons heavier are left out."], "values": {"plasma_frequency_eV": 5.64, "rms_fermi_velocity_1e5_m_per_s": 8.08, "resistivity_times_mean_free_path_1e-16_ohm_m2": 13.4, "lowest_plasma_frequency_eV": 5.46, "highest_plasma_frequency_eV": 5.88, "resistivity_times_mean_free_path_along_best_axis_1e-16_ohm_m2": 12.6, "resistivity_times_mean_free_path_along_worst_axis_1e-16_ohm_m2": 14.8}, "structure": {"cell": {"a": 6.441, "b": 7.526, "c": 4.837}, "sites": [["Ni", "4c", 0.1402, 0.25, 0.0604], ["Ga", "4c", 0.023, 0.25, 0.5705], ["Ga", "8d", 0.1663, 0.5428, 0.8463]], "relaxed_in": "r²SCAN", "starting_structure": "a guess, made by putting other elements into another crystal's structure, and relaxing or resizing it with learned potentials"}, "ground_state": {"method": "r²SCAN", "program": "dft", "energy_above_hull_meV_per_atom": 70, "magnetic_order": "none"}, "notes_on_the_results": {"notes": ["The plasma frequency is 5.88 eV along b, 5.57 along c and 5.46 along a, with a root mean square of 5.64. On their own k-mesh, these sums have 0.27 states per eV and atom at the Fermi level.", "The resistivity times λ is 12.6 × 10⁻¹⁶ Ω m² along b, 13.1 along c and 14.8 along a, with a harmonic mean of 13.4."]}, "run_times": {"this_property": ["r²SCAN single point with band energies, 7 runs (16 atoms, 200 k-points): from 9 s (bands at 69 k-points) to 2.4 min (bands at 1,040 k-points) on 16 vCPUs (Intel Xeon), summing to 6.3 min.", "BoltzTraP2, band interpolation and Boltzmann transport, 4 runs (16 atoms, 8 bands): from 9 s (69 irreducible k-points) to 12 s (385 irreducible k-points) on 4 vCPUs (AMD EPYC), summing to 42 s.", "Together these used 1.7 vCPU-hours."]}}